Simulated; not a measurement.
{"title": "Cu dissolved in Ta₂AlC", "series": ["Cu in conducting carbides, between the sites", "Cu in conducting carbides, on a metal's site", "Cu in conducting carbides, on a non-metal's site", "Guests in Ta₂AlC, between the sites", "Guests in Ta₂AlC, on the Al site", "Guests in Ta₂AlC, on the C site", "Guests in Ta₂AlC, on the Ta site"], "method": "Plane-wave PAW DFT in our DFT code, in a neutral periodic cell of the ideal crystal, of fixed size, at 0 K, with no zero-point energy or spin–orbit coupling. The learned potential PET-OMat-S 1.0 proposed starting structures, and gives none of the values. r²SCAN relaxed them with quicker settings: a 2×2×2 k-mesh, a smearing of 0.2 eV, coarser grids, larger cores for a host's late metals, and plane waves that fade out around 390 eV. r²SCAN's energies are single points at those structures, on a 6×6×5 mesh (interpolated from a coarser one) with that cutoff at 450 eV and a search for lower electronic and magnetic states, and are extrapolated from a smearing of 0.1 eV to none. PBEsol, RPBE and optB86b-vdW gave single points on the coarse mesh, with spin only where r²SCAN has moments and with those structures stretched to each one's own lattice, and take r²SCAN's correction for the mesh. Tantalum has 13 valence electrons.", "definitions": "A solution energy is that of putting one guest atom in the crystal, and is positive where that costs energy. The guest comes from face-centred cubic Cu. A removed host atom joins its own pure element (body-centred cubic Ta; face-centred cubic Al; diamond), so energies for different sites aren't for one equilibrium. A relaxation volume is by how much the defect would swell the crystal at a fixed shape (which the bulk modulus also assumes), from the cell's pressure. The strain energy is roughly what that swelling would take off the solution energy, and hasn't been taken off.", "known_errors": "These solution energies haven't been checked against measurements. In tests, a final mesh 1.6 times as dense moved 9 solution energies by 0.03 eV on average (0.9% of their size, and 0.06 eV at most). Cells of twice the size moved 15 solution energies by 0.05 eV on average (1.4% of their size, and 0.19 eV at most). VASP in our DFT code's place moved 9 solution energies by 0.01 eV on average (0.3% of their size, and 0.03 eV at most).", "host": {"name": "Ta₂AlC", "structure": "layered MAX phase", "space_group": "P6_3/mmc (194)", "r²SCAN lattice constants, Å": [3.076, 3.076, 13.93], "r²SCAN bulk modulus, GPa": 205, "supercell": "128 sites, at least 12.3 Å from their images", "formation energy, eV per atom": {"r²SCAN": -0.62, "PBEsol": -0.58, "RPBE": -0.56, "optB86b-vdW": -0.57}}, "sites": {"on the Ta site": {"solution energy, eV": {"against pure Ta": {"r²SCAN": 2.69, "PBEsol": 2.8, "RPBE": 2.52, "optB86b-vdW": 2.67}}, "agreement": "r²SCAN, PBEsol, RPBE and optB86b-vdW put it from 2.52 to 2.80 eV, a spread of 10% of r²SCAN's value.", "in r²SCAN": {"guest's nearest atoms' distances, Å": {"C": [2.35, 2.36, 2.36], "Al": [2.6, 2.6, 2.6], "Ta": [3.04, 3.04, 3.04, 3.05, 3.05, 3.05]}, "guest's moment, μB": 0.0, "relaxation volume, Å³": -1.7, "those distances in the perfect crystal, Å": {"C": [2.18, 2.18, 2.18]}, "guest's distance from the site, Å": 0.27, "largest move of a host atom, Å": 0.06, "strain energy of the fixed cell, eV": 0.0, "atoms around the guest (x y z from it, Å)": "C -1.55 0.90 -1.53; C 1.55 0.90 -1.53; C 0.00 -1.80 -1.54; Al -1.49 -0.86 1.95; Al 1.49 -0.86 1.95; Al 0.00 1.72 1.95; Ta -1.53 2.61 -0.29; Ta 1.53 2.61 -0.29; Ta -3.03 0.01 -0.29; Ta 3.03 0.01 -0.29; Ta -1.50 -2.64 -0.29; Ta 1.50 -2.64 -0.29; Ta -1.51 -0.87 -2.76; Ta 1.51 -0.87 -2.76; Ta 0.00 1.75 -2.76"}}, "on the Al site": {"solution energy, eV": {"against pure Al": {"r²SCAN": 0.98, "PBEsol": 0.94, "RPBE": 0.8, "optB86b-vdW": 0.9}}, "agreement": "r²SCAN, PBEsol, RPBE and optB86b-vdW put it from 0.80 to 0.98 eV, a spread of 18% of r²SCAN's value.", "in r²SCAN": {"guest's nearest atoms' distances, Å": {"Ta": [2.84, 2.84, 2.84, 2.85, 2.87, 2.87], "Al": [2.97, 2.98, 2.99, 2.99, 3.01, 3.02]}, "guest's moment, μB": 0.0, "relaxation volume, Å³": -0.9, "those distances in the perfect crystal, Å": {"Ta": [2.85, 2.85, 2.85, 2.85, 2.85, 2.85], "Al": [3.08, 3.08, 3.08, 3.08, 3.08, 3.08]}, "guest's distance from the site, Å": 0.02, "largest move of a host atom, Å": 0.09, "strain energy of the fixed cell, eV": 0.0, "atoms around the guest (x y z from it, Å)": "Ta 1.53 0.85 2.24; Ta 1.53 0.85 -2.24; Ta -1.53 0.85 2.24; Ta -1.53 0.85 -2.24; Ta 0.00 -1.80 2.23; Ta 0.00 -1.80 -2.23; Al 1.50 2.57 0.00; Al -1.50 2.57 0.00; Al 2.99 -0.02 0.00; Al -2.99 -0.02 0.00; Al 1.49 -2.62 0.00; Al -1.50 -2.62 0.00"}}, "on the C site": {"solution energy, eV": {"against pure C": {"r²SCAN": 5.13, "PBEsol": 5.07, "RPBE": 4.98, "optB86b-vdW": 5.0}}, "agreement": "r²SCAN, PBEsol, RPBE and optB86b-vdW put it from 4.98 to 5.13 eV, a spread of 3% of r²SCAN's value.", "in r²SCAN": {"guest's nearest atoms' distances, Å": {"Ta": [2.34, 2.34, 2.34, 2.34, 2.34, 2.34]}, "guest's moment, μB": 0.0, "relaxation volume, Å³": 12.2, "those distances in the perfect crystal, Å": {"Ta": [2.18, 2.18, 2.18, 2.18, 2.18, 2.18]}, "guest's distance from the site, Å": 0.0, "largest move of a host atom, Å": 0.17, "strain energy of the fixed cell, eV": 0.05, "atoms around the guest (x y z from it, Å)": "Ta 0.00 -1.90 -1.36; Ta 0.00 1.90 1.36; Ta -1.66 0.96 -1.35; Ta 1.66 0.96 -1.35; Ta 1.66 -0.96 1.35; Ta -1.66 -0.96 1.35; C -1.55 2.68 0.00; C 1.55 2.68 0.00; C -1.55 -2.68 0.00; C 1.55 -2.68 0.00; C -3.09 0.00 0.00; C 3.09 0.00 0.00"}}, "added, as an interstitial": {"solution energy, eV": {"r²SCAN": 0.7, "PBEsol": 0.69, "RPBE": 0.81, "optB86b-vdW": 0.71}, "agreement": "r²SCAN, PBEsol, RPBE and optB86b-vdW put it from 0.69 to 0.81 eV, a spread of 17% of r²SCAN's value.", "in r²SCAN": {"form": "The guest lies off the sites, 1.77 Å from the nearest.", "guest's nearest atoms' distances, Å": {"Al": [2.21, 2.22, 2.22], "Ta": [2.8, 2.8, 2.81, 2.81, 2.81, 2.81]}, "guest's moment, μB": 0.0, "relaxation volume, Å³": 7.9, "atoms around the guest (x y z from it, Å)": "Al 0.00 -2.21 0.00; Al -1.91 1.13 0.00; Al 1.91 1.14 0.00; Ta 0.00 1.77 -2.18; Ta 0.00 1.77 2.18; Ta 1.53 -0.88 -2.18; Ta -1.53 -0.88 -2.18; Ta 1.53 -0.88 2.18; Ta -1.53 -0.88 2.18; C 0.00 0.01 -3.46; C 0.00 0.01 3.46", "strain energy of the fixed cell, eV": 0.02}}}, "run_times": ["r²SCAN relaxation of the perfect supercell, in our DFT code (128 atoms): 80 s on 16 vCPUs (AMD EPYC).", "r²SCAN single points at the full cutoff, on the fine mesh with a search for lower electronic states, and on the coarse mesh, in our DFT code, 7 runs (128 to 129 atoms): 339 to 535 s each on 32 vCPUs (AMD EPYC, Intel Xeon).", "single points in PBEsol, RPBE, optB86b-vdW, in our DFT code, 5 runs (128 to 129 atoms): 121 to 734 s each on 8 vCPUs (AMD EPYC).", "relaxations of a reference crystal or molecule in each functional, in our DFT code, 10 runs (1 to 8 atoms): 5 to 43 s each on 8 vCPUs (AMD EPYC).", "a search for single sites' forms with the learned potential PET-OMat-S 1.0, which only proposes structures, 3 runs (128 atoms): 69 to 242 s each on 4 vCPUs (AMD EPYC, Intel Xeon).", "r²SCAN relaxations of one site, in our DFT code, 3 runs (128 atoms): 89 to 122 s each on 8 vCPUs (AMD EPYC).", "a search for forms and paths with the learned potential PET-OMat-S 1.0, which only proposes structures (129 atoms): 1,185 s on 8 vCPUs (AMD EPYC).", "a stretch of the search for the lowest path, which is many r²SCAN relaxations and elastic bands, in our DFT code, 3 runs (129 atoms): 2 to 4,326 s each on 16 vCPUs (AMD EPYC).", "single points in HSE06, in our DFT code (129 atoms): 54 s on one H200."]}